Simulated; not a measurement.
{"formula": "Rb3TaPo3Se", "space_group": "R3m", "property": "band gap", "method": {"name": "HSE06, without phonons or spin–orbit coupling, but for the values that name the coupling", "program": "dft", "known_error": "We have no test against measurement on compounds of Po or At, and in our tests on 56 of Tl, Pb or Bi, HSE06 without spin–orbit coupling missed the measured gap by 0.5 eV on average, and was usually too wide."}, "notes": ["The change that spin–orbit coupling makes to the gap is from HSE06 made self-consistent with it.", "In our tests on 16 gaps under 4 eV, HSE06 with the coupling was 0.2 eV narrower than measured on average, and it can be 1 eV narrower in an ionic crystal.", "Coordinates of k are in the reciprocal axes of the conventional cell.", "The remaining notes are on the crystal's structure and ground state.", "One compound that might be among its lowest competing phases, Ta₂₁Po₁₃ (structure by analogy, space group P6mm, with 136 atoms in its primitive cell), went uncalculated, so the energy above the hull may be too low.", "Nearly all the compounds of Po from which the hull is built are copies of like elements' compounds, so a missing competing phase is likelier than usual."], "structure": {"cell": {"a": 12.504, "c": 7.454}, "sites": [["Rb", "9b", 0.1523, 0.8477, 0], ["Ta", "3a", 0, 0, 0.6257], ["Po", "9b", 0.1196, 0.8804, 0.5114], ["Se", "3a", 0, 0, 0.9426]], "relaxed_in": "r²SCAN+rVV10", "starting_structure": "a guess, made by putting other elements into another crystal's structure, with its cell estimated from like compounds, by learned potentials and a fit to DFT's volumes"}, "values": {"band_gap_eV": 1.8, "gap_type": "direct", "valence_top_at": "zone-boundary point k = (0, 1, 0.5)", "conduction_bottom_at": "zone-boundary point k = (0, 1, 0.5)", "least_direct_gap_eV": 1.8, "band_gap_with_spin_orbit_eV": 1.39, "least_direct_gap_with_spin_orbit_eV": 1.39}, "ground_state": {"method": "r²SCAN+rVV10", "program": "dft", "energy_above_hull_meV_per_atom": 25, "band_gap_eV": 1.42, "band_gap_with_spin_orbit_eV": 1.04, "magnetic_order": "none"}, "run_times": {"this_property": ["HSE06 single point with band energies, 2 runs (8 atoms): 34 s (3×3×3 k-mesh, bands at 1 k-point) and 57 s (54 k-points, bands at 2 k-points) on 16 vCPUs.", "HSE06+SOC single point with band energies (8 atoms, 3×3×3 k-mesh, bands at 1 k-point): 3.4 min on 32 vCPUs (Intel Xeon).", "Together these used 2.2 vCPU-hours."]}}